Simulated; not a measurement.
{"formula": "RbAgAu2S2", "space_group": "C2/m", "property": "band gap", "method": {"name": "HSE06, without phonons or spin–orbit coupling, but for the values that name the coupling", "program": "dft", "known_error": "In our tests on 80 compounds of Cu or Ag, HSE06 missed the measured gap by 0.35 eV on average, and was usually too narrow."}, "notes": ["The change that spin–orbit coupling makes to the gap is from HSE06 made self-consistent with it.", "Coordinates of k are in the reciprocal axes of the conventional cell."], "structure": {"cell": {"a": 9.888, "b": 6.291, "c": 5.092, "beta": 93.63}, "sites": [["Rb", "2a", 0, 0, 0], ["Ag", "2d", 0, 0.5, 0.5], ["Au", "4f", 0.25, 0.25, 0.5], ["S", "4i", 0.3256, 0, 0.8134]], "relaxed_in": "r²SCAN+rVV10", "starting_structure": "a guess, made by putting other elements into another crystal's structure, and relaxing or resizing it with learned potentials"}, "values": {"band_gap_eV": 2.2, "gap_type": "indirect", "valence_top_at": "zone-boundary point k = (0, 0, 0.5)", "conduction_bottom_at": "zone-boundary point k = (1, 0, 0)", "least_direct_gap_eV": 2.52, "least_direct_gap_at": "zone-boundary point k = (0, 0, 0.5)", "band_gap_with_spin_orbit_eV": 2.09, "least_direct_gap_with_spin_orbit_eV": 2.4}, "ground_state": {"method": "r²SCAN+rVV10", "program": "dft", "energy_above_hull_meV_per_atom": 5, "band_gap_eV": 1.66, "band_gap_with_spin_orbit_eV": 1.55, "magnetic_order": "none"}, "run_times": {"this_property": ["HSE06 single point with band energies, 2 runs (6 atoms): 10 s (36 k-points, bands at 1 k-point) and 15 s (60 k-points, bands at 2 k-points) on 16 vCPUs (AMD EPYC).", "HSE06+SOC single point with band energies (6 atoms, 36 k-points, bands at 1 k-point): 42 s on 16 vCPUs (AMD EPYC).", "Together these used 18 vCPU-minutes."]}}